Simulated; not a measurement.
{"material": "Ima2 Sr₂In₂O₅(100) on P6₃mc BeO(10-10)", "family": "junctions of semiconductors and insulators", "design": {"substrate": "BeO", "film": "Sr2In2O5", "fit": 1}, "method": "One abrupt interface between two stoichiometric slabs in vacuum, at 0 K, with the film strained to the substrate. Indices are on the axes of each space group's standard setting. Each crystal was relaxed beforehand in r²SCAN+rVV10 in VASP. The learned potential PET-MAD ranked its faces and endings, and with D3 chose the arrangement, and but for magnetic metals and some other magnets set the film's thinning and inner displacements and each slab's far face, which DFT holds as they are. r²SCAN+rVV10 in our DFT code (PAW, 480 eV, dipole correction) relaxed up to 6 Å on each side of the interface, and the same atoms of each slab alone, for up to three pairs of endings. The values are those of the pair with the highest work of separation less the cost of its two cuts, which is the potential's less what the bare slabs gain in DFT. Band edges are those of the unstrained bulk crystals in HSE06, plus any spin–orbit shift from r²SCAN in VASP, lined up by the atoms' potentials in each slab's middle, and followed to the interface along any field there.", "check_against_measurements": {"summary": "The valence offsets were compared with published measurements on 103 pairs, whatever face was measured, and the conduction offsets on 40, many of them derived from measured gaps. They were 0.91 and 0.93 eV off (root mean square). Half of the valence offsets were within 0.38 eV, but 19 missed by over 1 eV, and the worst by 3.9 eV. Sorted afterwards, those with a face that is said to be made neutral by a partly filled plane, or with a warning of a field, did no better than predicting no change, and those with a gap of over 6 eV were about 1.2 eV off. The work and the dipole are unchecked. About a fifth of the library was added after this comparison: most of its magnets, ordered alloys and semimetals, every crystal of over 24 atoms, and those with Pr, Nd or a noble gas.", "properties": {"valence offset": {"bar": "missed, with a mean error in a change of 0.92 eV, against a bar of 0.35 and 1.76 for predicting no change", "least_change_taken_as_resolved": "0.95 eV"}, "conduction offset": {"bar": "missed, with a mean error in a change of 0.70 eV, against a bar of 0.35 and 1.42 for predicting no change", "least_change_taken_as_resolved": "0.95 eV"}}}, "known_limit": "Our DFT code often warns that a k-mesh, which is shifted off Γ, lacks the crystal's symmetry. For 107 bulk crystals with that warning, the HSE06 gaps were within 0.1 eV of VASP's. Its effect on the slabs is untested.", "warnings": ["Nothing tests how far the two crystals would react in time, or whether this interface could be grown. Other faces, endings or oxygen contents can give very different values."], "caution": "Some of these results are doubtful; see the notes after them.", "substrate": {"formula": "BeO", "space_group": "P6_3mc", "lattice_lengths_A": [2.689, 2.689, 4.366], "face": "(10-10)", "cells_in_the_ending": 1, "outer_planes_before_relaxing": "BeO, BeO at 0.8 Å, BeO at 2.3 Å", "on_the_relaxed_bare_face": "each element's outermost atom lies at a depth of 0.0 Å for O and 0.2 Å for Be", "hse06_gap_eV": 9.59, "r2scan_rvv10_gap_without_spin_orbit_coupling_eV": 8.51, "spin_orbit_coupling_included": false, "bare_ionisation_energy_eV": 8.47, "bare_electron_affinity_eV": -1.12}, "film": {"formula": "Sr2In2O5", "space_group": "Ima2", "lattice_lengths_A": [15.853, 6.059, 5.819], "face": "(100)", "cells_in_the_ending": 1, "outer_planes_before_relaxing": "InO, O₂ at 1.8 Å, Sr₂ at 2.3 Å (the cut goes through a plane of In₂O₂, and leaves it partly filled, with InO)", "on_the_relaxed_bare_face": "each element's outermost atom lies at a depth of 0.0 Å for O, 0.2 Å for In and 1.8 Å for Sr", "note": "The lattice lengths are the unstrained crystal's, and the bare levels the strained film's.", "hse06_gap_eV": 2.3, "r2scan_rvv10_gap_without_spin_orbit_coupling_eV": 1.4, "spin_orbit_coupling_included": true, "bare_ionisation_energy_eV": 5.76, "bare_electron_affinity_eV": 3.46}, "fit": "2 cells of Sr₂In₂O₅(100) on 6 of BeO(10-10), with [011] along [1-210], in 70.4 Å² and 276 atoms; the film is strained by +4.5% and −4.4% in the plane and +0.4% along its normal", "values": {"valence_offset_eV": 3.71, "conduction_offset_eV": -3.58, "work_of_separation_J_per_m2": 1.05, "shortest_distance_across_A": 1.55, "interface_dipole_eV": 1.0, "alignment": "straddling (type I), with the lower conduction edge in Sr₂In₂O₅ and the higher valence edge in Sr₂In₂O₅"}, "standard_errors": {}, "definitions": {"valence_offset_eV": "The film's valence edge less the substrate's.", "conduction_offset_eV": "The film's conduction edge less the substrate's.", "work_of_separation_J_per_m2": "The energy to part the interface into two relaxed slabs, with the film still strained.", "shortest_distance_across_A": "The shortest distance between an atom of the substrate and one of the film.", "interface_dipole_eV": "How far joining raises the film's levels against the substrate's, from where a common vacuum level puts them."}, "search": ["the learned potential PET-MAD, with D3's dispersion, relaxed 32 placings, and has a work of separation of 1.32 J/m² for this one", "BeO ends, before relaxing and in one cell of its face, in BeO, BeO at 0.8 Å, BeO at 2.3 Å", "Sr₂In₂O₅ ends, before relaxing and in one cell of its face, in InO, O₂ at 1.8 Å, Sr₂ at 2.3 Å (the cut goes through a plane of In₂O₂, and leaves it partly filled, with InO)"], "other_endings": [], "bonding": "shortest distance across 1.55 Å (O–Be, the film's atom first); contacts within 1.17 times their covalent radii and 0.7 Å of both atoms' shortest: O–Be 2.8 per nm² at 1.55–1.56 Å, In–O 5.7 per nm² at 2.17–2.41 Å, In–Be 2.8 per nm² at 2.62–2.75 Å", "structure": {"cell_A": [[8.066, 0.0, 0.0], [0.0, 8.732, 0.0], [0.0, 0.0, 53.76]], "symbols": "Be O Be O Be O Be O Be O Be O Be O Be O Be O Be O Be O Be O Be O Be O Be O Be O Be O Be O Be O Be O Be O Be O Be O Be O Be O Be O Be O Be O Be O Be O Be O Be O Be O Be O Be O Be O Be O Be O Be O Be O Be O Be O Be O Be O Be O Be O Be O Be O Be O Be O Be O Be O Be O Be O Be O Be O Be O Be O Be O Be O Be O Be O Be O Be O Be O Be O Be O Be O Be O Be O Be O Be O Be O Be O Be O Be O Be O Be O Be O Be O Be O Be O Be O Be O In O O O Sr Sr O O In In O O Sr Sr O O In In O O O O Sr Sr O O In In O O Sr Sr O O In In O O O O Sr Sr O O In In O O Sr Sr O O In O In O O O Sr Sr O O In In O O Sr Sr O O In In O O O O Sr Sr O O In In O O Sr Sr O O In In O O O O Sr Sr O O In In O O Sr Sr O O In O", "substrate_atoms": 168, "positions_from_the_learned_potential_A": [[2.69, 4.23, 6.91], [2.69, 2.74, 6.68], [1.34, 2.2, 7.32], [1.34, 0.54, 7.38], [1.34, 4.35, 9.01], [1.34, 2.72, 8.98], [2.69, 2.19, 9.73], [2.69, 0.54, 9.73], [2.69, 4.37, 11.29], [2.69, 2.72, 11.29], [1.34, 2.18, 12.07], [1.34, 0.53, 12.07], [1.34, 4.37, 13.62], [1.34, 2.72, 13.62], [2.69, 2.18, 14.39], [2.69, 0.53, 14.39], [2.69, 4.37, 15.95], [2.69, 2.72, 15.95], [1.34, 2.18, 16.72], [1.34, 0.53, 16.72], [1.36, 4.37, 18.25], [1.34, 2.73, 18.27], [0.03, 2.16, 19.0], [0.01, 0.53, 19.06], [2.75, 4.36, 20.65], [2.68, 2.72, 20.61], [1.35, 2.11, 21.47], [1.41, 0.5, 21.37], [2.69, 8.59, 6.91], [2.69, 7.11, 6.68], [1.34, 6.56, 7.32], [1.34, 4.9, 7.38], [1.34, 8.72, 9.01], [1.34, 7.09, 8.98], [2.69, 6.56, 9.73], [2.69, 4.9, 9.73], [2.69, 8.73, 11.29], [2.69, 7.08, 11.29], [1.34, 6.55, 12.07], [1.34, 4.9, 12.07], [1.34, 8.73, 13.62], [1.34, 7.08, 13.62], [2.69, 6.55, 14.39], [2.69, 4.9, 14.39], [2.69, 8.73, 15.95], [2.69, 7.08, 15.95], [1.34, 6.55, 16.72], [1.34, 4.9, 16.72], [1.34, 0.01, 18.26], [1.35, 7.09, 18.27], [8.06, 6.56, 18.96], [8.06, 4.92, 19.01], [2.69, 8.73, 20.53], [2.69, 7.09, 20.56], [1.37, 6.48, 21.03], [1.32, 4.96, 21.29], [5.38, 4.23, 6.91], [5.38, 2.74, 6.68], [4.03, 2.2, 7.32], [4.03, 0.54, 7.38], [4.03, 4.35, 9.01], [4.03, 2.72, 8.98], [5.38, 2.19, 9.73], [5.38, 0.54, 9.73], [5.38, 4.37, 11.29], [5.38, 2.72, 11.29], [4.03, 2.18, 12.07], [4.03, 0.53, 12.07], [4.03, 4.37, 13.62], [4.03, 2.72, 13.62], [5.38, 2.18, 14.39], [5.38, 0.53, 14.39], [5.38, 4.37, 15.95], [5.38, 2.72, 15.95], [4.03, 2.18, 16.72], [4.03, 0.53, 16.72], [4.04, 4.38, 18.28], [4.03, 2.72, 18.28], [2.67, 2.18, 19.02], [2.69, 0.55, 19.01], [5.33, 4.38, 20.7], [5.38, 2.72, 20.62], [4.02, 2.09, 21.07], [3.99, 0.59, 21.35], [5.38, 8.59, 6.91], [5.38, 7.11, 6.68], [4.03, 6.56, 7.32], [4.03, 4.9, 7.38], [4.03, 8.72, 9.01], [4.03, 7.09, 8.98], [5.38, 6.56, 9.73], [5.38, 4.9, 9.73], [5.38, 8.73, 11.29], [5.38, 7.08, 11.29], [4.03, 6.55, 12.07], [4.03, 4.9, 12.07], [4.03, 8.73, 13.62], [4.03, 7.08, 13.62], [5.38, 6.55, 14.39], [5.38, 4.9, 14.39], [5.38, 8.73, 15.95], [5.38, 7.08, 15.95], [4.03, 6.55, 16.72], [4.03, 4.9, 16.72], [4.04, 0.0, 18.26], [4.04, 7.09, 18.28], [2.72, 6.53, 19.02], [2.68, 4.9, 19.04], [5.39, 8.71, 20.73], [5.37, 7.08, 20.71], [3.91, 6.43, 21.61], [4.03, 4.88, 21.35], [8.06, 4.23, 6.91], [8.06, 2.74, 6.68], [6.72, 2.2, 7.32], [6.72, 0.54, 7.38], [6.72, 4.35, 9.01], [6.72, 2.72, 8.98], [8.07, 2.19, 9.73], [8.07, 0.54, 9.73], [8.07, 4.37, 11.29], [8.07, 2.72, 11.29], [6.72, 2.18, 12.07], [6.72, 0.53, 12.07], [6.72, 4.37, 13.62], [6.72, 2.72, 13.62], [8.07, 2.18, 14.39], [8.07, 0.53, 14.39], [8.07, 4.37, 15.95], [8.07, 2.72, 15.95], [6.72, 2.18, 16.72], [6.72, 0.53, 16.72], [6.7, 4.37, 18.26], [6.73, 2.72, 18.28], [5.37, 2.16, 18.98], [5.37, 0.53, 19.07], [8.06, 4.36, 20.48], [8.07, 2.73, 20.6], [6.73, 2.03, 21.01], [6.73, 0.57, 21.35], [8.06, 8.59, 6.91], [8.06, 7.11, 6.68], [6.72, 6.56, 7.32], [6.72, 4.9, 7.38], [6.72, 8.72, 9.01], [6.72, 7.09, 8.98], [8.07, 6.56, 9.73], [8.07, 4.9, 9.73], [8.07, 8.73, 11.29], [8.07, 7.08, 11.29], [6.72, 6.55, 12.07], [6.72, 4.9, 12.07], [6.72, 8.73, 13.62], [6.72, 7.08, 13.62], [8.07, 6.55, 14.39], [8.07, 4.9, 14.39], [8.07, 8.73, 15.95], [8.07, 7.08, 15.95], [6.72, 6.55, 16.72], [6.72, 4.9, 16.72], [6.72, 0.01, 18.29], [6.71, 7.09, 18.3], [5.34, 6.55, 19.07], [5.39, 4.91, 19.08], [0.01, 0.03, 20.71], [8.06, 7.09, 20.63], [6.71, 6.43, 21.07], [6.79, 4.91, 21.41], [4.01, 0.38, 46.79], [2.86, 1.87, 47.08], [0.63, 4.17, 45.02], [0.05, 0.67, 44.89], [2.3, 6.51, 44.42], [2.03, 2.15, 44.7], [4.14, 2.28, 43.02], [2.25, 8.7, 43.11], [0.21, 4.47, 42.72], [0.19, 0.11, 42.87], [2.22, 4.59, 42.4], [0.21, 2.35, 42.51], [6.08, 2.37, 41.1], [2.23, 2.19, 41.07], [4.07, 0.66, 40.59], [0.72, 0.04, 40.6], [3.81, 4.63, 38.82], [0.22, 4.07, 38.82], [2.18, 3.3, 38.82], [7.14, 2.28, 38.82], [0.71, 0.03, 37.03], [4.06, 0.66, 37.05], [2.23, 2.2, 36.56], [6.09, 2.37, 36.54], [0.17, 2.36, 35.05], [2.23, 4.5, 35.2], [0.2, 0.16, 34.84], [0.2, 4.53, 34.85], [2.23, 0.13, 34.49], [4.19, 2.36, 34.63], [2.05, 2.37, 33.14], [2.23, 6.56, 33.12], [0.03, 0.66, 32.64], [0.72, 4.4, 32.65], [3.81, 0.27, 30.86], [4.25, 4.07, 30.86], [2.18, 7.66, 30.86], [3.11, 2.28, 30.86], [0.71, 4.4, 29.08], [0.03, 0.66, 29.09], [2.27, 6.64, 28.6], [2.02, 2.34, 28.6], [4.26, 2.32, 27.16], [2.23, 0.24, 27.36], [0.14, 4.56, 26.95], [0.29, 0.11, 26.63], [2.17, 4.43, 26.65], [0.1, 2.36, 26.54], [5.97, 2.3, 25.17], [2.34, 2.43, 25.26], [4.09, 0.81, 24.63], [1.19, 8.58, 24.61], [0.29, 4.28, 23.03], [1.31, 2.57, 22.98], [8.05, 4.74, 46.79], [6.89, 6.24, 47.08], [4.67, 8.54, 45.02], [4.08, 5.04, 44.89], [6.33, 2.14, 44.42], [6.06, 6.52, 44.7], [0.11, 6.64, 43.02], [6.28, 4.34, 43.11], [4.24, 0.11, 42.72], [4.22, 4.48, 42.87], [6.26, 0.23, 42.4], [4.24, 6.72, 42.51], [2.05, 6.73, 41.1], [6.26, 6.56, 41.07], [0.03, 5.03, 40.59], [4.75, 4.4, 40.6], [7.84, 0.27, 38.82], [4.25, 8.43, 38.82], [6.22, 7.66, 38.82], [3.11, 6.64, 38.82], [4.74, 4.4, 37.03], [0.03, 5.02, 37.05], [6.27, 6.57, 36.56], [2.06, 6.74, 36.54], [4.2, 6.72, 35.05], [6.26, 0.14, 35.2], [4.23, 4.53, 34.84], [4.23, 0.16, 34.85], [6.26, 4.5, 34.49], [0.16, 6.73, 34.63], [6.08, 6.73, 33.14], [6.26, 2.19, 33.12], [4.07, 5.03, 32.64], [4.75, 0.04, 32.65], [7.84, 4.63, 30.86], [0.22, 8.43, 30.86], [6.22, 3.3, 30.86], [7.14, 6.64, 30.86], [4.74, 0.03, 29.08], [4.06, 5.02, 29.09], [6.3, 2.17, 28.61], [6.19, 6.84, 28.46], [0.31, 6.73, 27.1], [6.27, 4.51, 27.47], [4.22, 0.17, 26.85], [4.27, 4.5, 26.98], [6.28, 0.03, 26.4], [4.14, 6.75, 26.67], [2.12, 6.39, 25.16], [5.63, 6.49, 24.73], [7.89, 5.23, 24.66], [4.57, 4.31, 24.9], [2.74, 0.07, 23.26], [3.57, 6.9, 23.07]], "relaxed_positions_A": [[2.69, 4.23, 6.91], [2.69, 2.74, 6.68], [1.34, 2.2, 7.32], [1.34, 0.54, 7.38], [1.34, 4.35, 9.01], [1.34, 2.72, 8.98], [2.69, 2.19, 9.73], [2.69, 0.54, 9.73], [2.69, 4.37, 11.29], [2.69, 2.72, 11.29], [1.34, 2.18, 12.07], [1.34, 0.53, 12.07], [1.34, 4.37, 13.62], [1.34, 2.72, 13.62], [2.69, 2.18, 14.39], [2.69, 0.53, 14.39], [2.69, 4.37, 15.95], [2.69, 2.72, 15.95], [1.34, 2.18, 16.72], [1.34, 0.53, 16.72], [1.36, 4.37, 18.26], [1.34, 2.72, 18.27], [0.02, 2.16, 19.03], [0.01, 0.53, 19.06], [2.74, 4.35, 20.68], [2.68, 2.71, 20.61], [1.36, 2.1, 21.49], [1.41, 0.5, 21.36], [2.69, 8.59, 6.91], [2.69, 7.11, 6.68], [1.34, 6.56, 7.32], [1.34, 4.9, 7.38], [1.34, 8.72, 9.01], [1.34, 7.09, 8.98], [2.69, 6.56, 9.73], [2.69, 4.9, 9.73], [2.69, 8.73, 11.29], [2.69, 7.08, 11.29], [1.34, 6.55, 12.07], [1.34, 4.9, 12.07], [1.34, 8.73, 13.62], [1.34, 7.08, 13.62], [2.69, 6.55, 14.39], [2.69, 4.9, 14.39], [2.69, 8.73, 15.95], [2.69, 7.08, 15.95], [1.34, 6.55, 16.72], [1.34, 4.9, 16.72], [1.34, 0.0, 18.28], [1.34, 7.08, 18.27], [8.06, 6.56, 18.99], [8.06, 4.91, 19.02], [2.69, 8.73, 20.56], [2.68, 7.08, 20.56], [1.37, 6.48, 21.07], [1.31, 4.96, 21.31], [5.38, 4.23, 6.91], [5.38, 2.74, 6.68], [4.03, 2.2, 7.32], [4.03, 0.54, 7.38], [4.03, 4.35, 9.01], [4.03, 2.72, 8.98], [5.38, 2.19, 9.73], [5.38, 0.54, 9.73], [5.38, 4.37, 11.29], [5.38, 2.72, 11.29], [4.03, 2.18, 12.07], [4.03, 0.53, 12.07], [4.03, 4.37, 13.62], [4.03, 2.72, 13.62], [5.38, 2.18, 14.39], [5.38, 0.53, 14.39], [5.38, 4.37, 15.95], [5.38, 2.72, 15.95], [4.03, 2.18, 16.72], [4.03, 0.53, 16.72], [4.04, 4.38, 18.3], [4.03, 2.72, 18.28], [2.67, 2.18, 19.04], [2.69, 0.54, 19.01], [5.34, 4.38, 20.73], [5.39, 2.72, 20.64], [4.02, 2.09, 21.12], [3.99, 0.58, 21.35], [5.38, 8.59, 6.91], [5.38, 7.11, 6.68], [4.03, 6.56, 7.32], [4.03, 4.9, 7.38], [4.03, 8.72, 9.01], [4.03, 7.09, 8.98], [5.38, 6.56, 9.73], [5.38, 4.9, 9.73], [5.38, 8.73, 11.29], [5.38, 7.08, 11.29], [4.03, 6.55, 12.07], [4.03, 4.9, 12.07], [4.03, 8.73, 13.62], [4.03, 7.08, 13.62], [5.38, 6.55, 14.39], [5.38, 4.9, 14.39], [5.38, 8.73, 15.95], [5.38, 7.08, 15.95], [4.03, 6.55, 16.72], [4.03, 4.9, 16.72], [4.04, 0.0, 18.28], [4.04, 7.08, 18.28], [2.72, 6.53, 19.03], [2.68, 4.89, 19.04], [5.38, 8.7, 20.76], [5.38, 7.07, 20.71], [3.89, 6.42, 21.64], [4.02, 4.88, 21.35], [8.06, 4.23, 6.91], [8.06, 2.74, 6.68], [6.72, 2.2, 7.32], [6.72, 0.54, 7.38], [6.72, 4.35, 9.01], [6.72, 2.72, 8.98], [8.07, 2.19, 9.73], [8.07, 0.54, 9.73], [8.07, 4.37, 11.29], [8.07, 2.72, 11.29], [6.72, 2.18, 12.07], [6.72, 0.53, 12.07], [6.72, 4.37, 13.62], [6.72, 2.72, 13.62], [8.07, 2.18, 14.39], [8.07, 0.53, 14.39], [8.07, 4.37, 15.95], [8.07, 2.72, 15.95], [6.72, 2.18, 16.72], [6.72, 0.53, 16.72], [6.7, 4.37, 18.27], [6.72, 2.71, 18.28], [5.37, 2.16, 19.01], [5.37, 0.53, 19.06], [8.06, 4.36, 20.52], [8.06, 2.72, 20.61], [6.73, 2.03, 21.08], [6.73, 0.56, 21.36], [8.06, 8.59, 6.91], [8.06, 7.11, 6.68], [6.72, 6.56, 7.32], [6.72, 4.9, 7.38], [6.72, 8.72, 9.01], [6.72, 7.09, 8.98], [8.07, 6.56, 9.73], [8.07, 4.9, 9.73], [8.07, 8.73, 11.29], [8.07, 7.08, 11.29], [6.72, 6.55, 12.07], [6.72, 4.9, 12.07], [6.72, 8.73, 13.62], [6.72, 7.08, 13.62], [8.07, 6.55, 14.39], [8.07, 4.9, 14.39], [8.07, 8.73, 15.95], [8.07, 7.08, 15.95], [6.72, 6.55, 16.72], [6.72, 4.9, 16.72], [6.72, 0.01, 18.3], [6.71, 7.08, 18.29], [5.34, 6.55, 19.1], [5.39, 4.9, 19.07], [0.02, 0.02, 20.73], [8.06, 7.08, 20.64], [6.71, 6.42, 21.12], [6.79, 4.9, 21.41], [4.01, 0.42, 46.82], [2.85, 1.92, 47.11], [0.63, 4.22, 45.05], [0.04, 0.71, 44.92], [2.29, 6.56, 44.45], [2.02, 2.2, 44.73], [4.14, 2.32, 43.06], [2.24, 8.75, 43.14], [0.2, 4.52, 42.75], [0.19, 0.16, 42.9], [2.22, 4.64, 42.43], [0.2, 2.4, 42.54], [6.08, 2.41, 41.13], [2.22, 2.24, 41.1], [4.06, 0.71, 40.62], [0.71, 0.08, 40.63], [3.81, 4.68, 38.85], [0.21, 4.11, 38.85], [2.18, 3.34, 38.85], [7.14, 2.32, 38.85], [0.7, 0.08, 37.06], [4.06, 0.7, 37.08], [2.23, 2.24, 36.59], [6.08, 2.42, 36.57], [0.16, 2.4, 35.08], [2.22, 4.55, 35.23], [0.2, 0.21, 34.87], [0.2, 4.57, 34.88], [2.22, 0.17, 34.52], [4.19, 2.4, 34.66], [2.04, 2.41, 33.17], [2.22, 6.61, 33.15], [0.03, 0.71, 32.67], [0.71, 4.45, 32.68], [3.81, 0.31, 30.89], [4.25, 4.11, 30.9], [2.18, 7.71, 30.89], [3.1, 2.32, 30.89], [0.7, 4.45, 29.11], [0.02, 0.7, 29.12], [2.24, 6.66, 28.66], [1.99, 2.37, 28.68], [4.26, 2.35, 27.17], [2.2, 0.32, 27.32], [0.12, 4.59, 26.99], [0.24, 0.14, 26.67], [2.15, 4.44, 26.67], [0.05, 2.38, 26.55], [5.92, 2.36, 25.21], [2.31, 2.41, 25.35], [4.08, 0.86, 24.61], [1.12, 8.6, 24.6], [0.32, 4.27, 23.11], [1.32, 2.56, 22.98], [8.04, 4.79, 46.82], [6.88, 6.28, 47.11], [4.66, 8.59, 45.05], [4.08, 5.08, 44.92], [6.33, 2.19, 44.45], [6.05, 6.56, 44.73], [0.1, 6.69, 43.06], [6.28, 4.38, 43.14], [4.24, 0.15, 42.75], [4.22, 4.53, 42.9], [6.25, 0.27, 42.43], [4.24, 6.76, 42.54], [2.04, 6.78, 41.13], [6.26, 6.61, 41.1], [0.03, 5.07, 40.62], [4.74, 4.45, 40.63], [7.84, 0.31, 38.85], [4.25, 8.48, 38.85], [6.21, 7.71, 38.85], [3.1, 6.69, 38.85], [4.74, 4.45, 37.06], [0.02, 5.07, 37.08], [6.26, 6.61, 36.59], [2.05, 6.78, 36.57], [4.19, 6.77, 35.08], [6.25, 0.18, 35.23], [4.23, 4.57, 34.87], [4.23, 0.21, 34.88], [6.25, 4.54, 34.52], [0.15, 6.77, 34.66], [6.08, 6.78, 33.17], [6.26, 2.24, 33.15], [4.06, 5.07, 32.67], [4.74, 0.08, 32.68], [7.84, 4.68, 30.89], [0.21, 8.48, 30.9], [6.21, 3.34, 30.89], [7.14, 6.69, 30.89], [4.74, 0.08, 29.11], [4.06, 5.07, 29.12], [6.28, 2.22, 28.68], [6.16, 6.84, 28.55], [0.29, 6.76, 27.13], [6.25, 4.55, 27.5], [4.21, 0.2, 26.92], [4.24, 4.53, 27.01], [6.25, 0.01, 26.4], [4.1, 6.78, 26.73], [2.13, 6.43, 25.23], [5.67, 6.57, 24.84], [7.9, 5.31, 24.67], [4.58, 4.38, 24.93], [2.7, 0.08, 23.31], [3.52, 6.92, 23.07]], "largest_force_eV_per_A": 0.028}, "notes_on_the_results": {"warnings": ["The slab of Sr₂In₂O₅ carries a field, by which its levels are put 0.19 eV lower at the interface than in its middle. The values are less sure for that.", "Alone, the slab of Sr₂In₂O₅ has states deep in its gap, as a face that isn't fully reconstructed does. Its bare levels, the dipole and the work may therefore be far from a real surface's, and so may the line-up where the crystals hardly bond.", "The joined cell has next to no gap in r²SCAN, so the offsets depend on how the states there are filled.", "The joined cell has rearranged, moving an atom of O in Sr₂In₂O₅ by 2.8 Å, and another search could end elsewhere.", "Alone, the slab of Sr₂In₂O₅ has rearranged, moving an atom of O by 3.0 Å. Its bare levels are that slab's, and the work is measured against it."]}, "run_times": ["structure search with the learned potential PET-MAD and D3 (276 atoms): 762 s on 16 vCPUs (AMD EPYC).", "r²SCAN+rVV10 potentials and edges of a bulk crystal in our DFT code, 2 runs (4 to 18 atoms): 3 to 13 s each on 16 vCPUs (AMD EPYC).", "HSE06 band edges of a bulk crystal in our DFT code (4 atoms): 4 s on 16 vCPUs (AMD EPYC).", "HSE06 band edges of a bulk crystal in our DFT code (18 atoms): 15 s on 60 vCPUs (AMD EPYC).", "r²SCAN+rVV10 relaxation of a slab in our DFT code, 3 runs (108 to 276 atoms): 81 to 929 s each on 16 vCPUs (AMD EPYC).", "r²SCAN+rVV10 single point of a slab in our DFT code (276 atoms): 298 s on 60 vCPUs (Intel Xeon).", "r²SCAN+rVV10 single point of a slab in our DFT code, 2 runs (108 to 168 atoms): 80 to 160 s each on 16 vCPUs (AMD EPYC)."]}